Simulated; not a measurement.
{"series": "Guests on sites of Si at the intrinsic stacking fault on (1 1 1) in diamond-cubic Si", "what_changes": "the guest", "about": "These values are gathered from the members' own records, and the series may have further members that aren't given here. A pair of members is compared in the methods that have both. The methods disagree on it if two put it in opposite orders, each by more than any stated margin, and it's otherwise too close to tell if one is within that margin. Signs are counted likewise. A percentage is null where the mean size is within the margin. Agreement between methods doesn't show that they're right.", "quantities": [{"quantity": "the segregation energy on the site nearest the fault's middle, in eV", "methods_and_checks": ["Each energy is against a site far from the fault, and is negative where the fault binds the guest. r²SCAN relaxed a member in the DFT code, with plane waves and PAW, and any other functional is a single point on that structure, scaled to its own volume but for HSE06 and TASK. No segregation energy has been checked against a measurement."], "members": [{"member": "C on a site of Si, neutral", "r2SCAN": 0.059, "HSE06": 0.044, "PBEsol": 0.041}, {"member": "N on a site of Si, neutral, with its carrier, as in a heavily doped crystal", "r2SCAN": -0.059, "HSE06": -0.07, "PBEsol": -0.074}, {"member": "V on a site of Si, at a charge of +1", "note": "At some sites the cell has almost no gap, so a level is partly filled, and the guest needn't have the cell's charge. The cell has no gap at any site in r²SCAN, so this may be a neutral V beside a hole in the valence band.", "r2SCAN": 0.023, "HSE06": 0.008, "PBEsol": 0.048}], "agreement": {"margin": 0.01, "all methods": {"on_each_member's_sign": {"agree": 2, "disagree": 0, "too_close_to_tell": 1}, "on_each_pair's_order": {"agree": 2, "disagree": 0, "too_close_to_tell": 1}}, "HSE06 against r2SCAN": {"on_each_member's_sign": {"agree": 2, "disagree": 0, "too_close_to_tell": 1}, "on_each_pair's_order": {"agree": 3, "disagree": 0}, "mean_difference": -0.0137, "mean_absolute_difference_as_percent_of_the_mean_size": 29.1, "mean_absolute_difference_in_changes_between_members_as_percent_of_their_mean_size": 3.4}, "PBEsol against r2SCAN": {"on_each_member's_sign": {"agree": 3, "disagree": 0}, "on_each_pair's_order": {"agree": 2, "disagree": 0, "too_close_to_tell": 1}, "mean_difference": -0.00267, "mean_absolute_difference_as_percent_of_the_mean_size": 41.1, "mean_absolute_difference_in_changes_between_members_as_percent_of_their_mean_size": 36.4}}}, {"quantity": "the segregation energy on the next site, 2.8 Å from the fault's middle, in eV", "methods_and_checks": ["Each energy is against a site far from the fault, and is negative where the fault binds the guest. r²SCAN relaxed a member in the DFT code, with plane waves and PAW, and any other functional is a single point on that structure, scaled to its own volume but for HSE06 and TASK. No segregation energy has been checked against a measurement."], "members": [{"member": "C on a site of Si, neutral", "r2SCAN": 0.074, "HSE06": 0.061, "PBEsol": 0.059}, {"member": "N on a site of Si, neutral, with its carrier, as in a heavily doped crystal", "r2SCAN": -0.008, "HSE06": -0.022}, {"member": "V on a site of Si, at a charge of +1", "note": "At some sites the cell has almost no gap, so a level is partly filled, and the guest needn't have the cell's charge. The cell has no gap at any site in r²SCAN, so this may be a neutral V beside a hole in the valence band.", "r2SCAN": 0.044, "HSE06": 0.033, "PBEsol": 0.047}]}]}